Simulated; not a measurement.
{"material": "Pnma Ca₂SiO₄(010) on I-42d CuBSe₂(101)", "family": "junctions of semiconductors and insulators", "design": {"substrate": "CuBSe2", "film": "Ca2SiO4", "fit": 1}, "method": "One abrupt interface between two stoichiometric slabs in vacuum, at 0 K, with the film strained to the substrate. Indices are on the axes of each space group's standard setting. Each crystal was relaxed beforehand in r²SCAN+rVV10 in VASP. The learned potential PET-MAD ranked its faces and endings, and with D3 chose the arrangement, and but for magnetic metals and some other magnets set the film's thinning and inner displacements and each slab's far face, which DFT holds as they are. r²SCAN+rVV10 in our DFT code (PAW, 480 eV, dipole correction) relaxed up to 6 Å on each side of the interface, and the same atoms of each slab alone, for up to three pairs of endings. The values are those of the pair with the highest work of separation less the cost of its two cuts, which is the potential's less what the bare slabs gain in DFT. Band edges are those of the unstrained bulk crystals in HSE06, plus any spin–orbit shift from r²SCAN in VASP, lined up by the atoms' potentials in each slab's middle, and followed to the interface along any field there.", "check_against_measurements": {"summary": "The valence offsets were compared with published measurements on 103 pairs, whatever face was measured, and the conduction offsets on 40, many of them derived from measured gaps. They were 0.91 and 0.93 eV off (root mean square). Half of the valence offsets were within 0.38 eV, but 19 missed by over 1 eV, and the worst by 3.9 eV. Sorted afterwards, those with a face that is said to be made neutral by a partly filled plane, or with a warning of a field, did no better than predicting no change, and those with a gap of over 6 eV were about 1.2 eV off. The work and the dipole are unchecked. About a fifth of the library was added after this comparison: most of its magnets, ordered alloys and semimetals, every crystal of over 24 atoms, and those with Pr, Nd or a noble gas.", "properties": {"valence offset": {"bar": "missed, with a mean error in a change of 0.92 eV, against a bar of 0.35 and 1.76 for predicting no change", "least_change_taken_as_resolved": "0.95 eV"}, "conduction offset": {"bar": "missed, with a mean error in a change of 0.70 eV, against a bar of 0.35 and 1.42 for predicting no change", "least_change_taken_as_resolved": "0.95 eV"}}}, "known_limit": "Our DFT code often warns that a k-mesh, which is shifted off Γ, lacks the crystal's symmetry. For 107 bulk crystals with that warning, the HSE06 gaps were within 0.1 eV of VASP's. Its effect on the slabs is untested.", "warnings": ["Only those faces of Ca₂SiO₄ that have small cells were tried, so it may have one of lower energy.", "Nothing tests how far the two crystals would react in time, or whether this interface could be grown. Other faces, endings or oxygen contents can give very different values."], "caution": "Some of these results are doubtful; see the notes after them.", "substrate": {"formula": "CuBSe2", "space_group": "I-42d", "lattice_lengths_A": [5.273, 5.273, 9.643], "face": "(101)", "cells_in_the_ending": 1, "outer_planes_before_relaxing": "Se, B at 0.4 Å, Se at 0.9 Å, B at 1.5 Å", "on_the_relaxed_bare_face": "each element's outermost atom lies at a depth of 0.0 Å for Se, 0.9 Å for B and 2.5 Å for Cu", "hse06_gap_eV": 2.34, "r2scan_rvv10_gap_without_spin_orbit_coupling_eV": 1.66, "spin_orbit_coupling_included": true, "bare_ionisation_energy_eV": 5.74, "bare_electron_affinity_eV": 3.4}, "film": {"formula": "Ca2SiO4", "space_group": "Pnma", "lattice_lengths_A": [11.174, 6.745, 5.072], "face": "(010)", "cells_in_the_ending": 1, "outer_planes_before_relaxing": "Ca, O₂ at 0.4 Å, Ca₂Si₂O₄ at 1.7 Å (the cut goes through a plane of Ca₂, and leaves it partly filled, with Ca)", "on_the_relaxed_bare_face": "each element's outermost atom lies at a depth of 0.0 Å for Ca, 0.0 Å for O and 1.3 Å for Si", "note": "The lattice lengths are the unstrained crystal's, and the bare levels the strained film's.", "hse06_gap_eV": 5.93, "r2scan_rvv10_gap_without_spin_orbit_coupling_eV": 4.7, "spin_orbit_coupling_included": false, "bare_ionisation_energy_eV": 6.43, "bare_electron_affinity_eV": 0.5}, "fit": "1 cell of Ca₂SiO₄(010) on 2 of CuBSe₂(101), with [001] along [010], in 58.0 Å² and 148 atoms; the film is strained by +4.0% and −1.6% in the plane and −0.9% along its normal", "values": {"valence_offset_eV": -3.88, "conduction_offset_eV": -0.3, "work_of_separation_J_per_m2": 1.33, "shortest_distance_across_A": 1.38, "interface_dipole_eV": -3.2, "alignment": "staggered (type II), with the lower conduction edge in Ca₂SiO₄ and the higher valence edge in CuBSe₂"}, "standard_errors": {}, "definitions": {"valence_offset_eV": "The film's valence edge less the substrate's.", "conduction_offset_eV": "The film's conduction edge less the substrate's.", "work_of_separation_J_per_m2": "The energy to part the interface into two relaxed slabs, with the film still strained.", "shortest_distance_across_A": "The shortest distance between an atom of the substrate and one of the film.", "interface_dipole_eV": "How far joining raises the film's levels against the substrate's, from where a common vacuum level puts them."}, "search": ["the learned potential PET-MAD, with D3's dispersion, relaxed 64 placings of 2 pairs of endings, and has a work of separation of 1.37 J/m² for this one", "CuBSe₂ ends, before relaxing and in one cell of its face, in Se, B at 0.4 Å, Se at 0.9 Å, B at 1.5 Å", "Ca₂SiO₄ ends, before relaxing and in one cell of its face, in Ca, O₂ at 0.4 Å, Ca₂Si₂O₄ at 1.7 Å (the cut goes through a plane of Ca₂, and leaves it partly filled, with Ca)"], "other_endings": ["in the same DFT with CuBSe₂ ending in Cu, Se at 0.6 Å, Cu at 1.2 Å, Se at 1.9 Å, which ranks 0.31 J/m² behind: valence offset −2.28 eV, conduction offset +1.31 eV, dipole −1.09 eV and work of separation 1.02 J/m², with a bare ionisation energy of 5.24 eV for CuBSe₂ and O–Cu nearest across (its joined cell's furthest atom, of Cu, moved 0.80 Å)"], "bonding": "shortest distance across 1.38 Å (O–B, the film's atom first); contacts within 1.17 times their covalent radii and 0.7 Å of both atoms' shortest: O–B 3.5 per nm² at 1.38–1.43 Å, Ca–Se 6.9 per nm² at 2.66–2.96 Å, Ca–Cu 1.7 per nm² at 3.28 Å", "structure": {"cell_A": [[5.273, 0.0, 0.0], [0.0, 10.991, 0.0], [0.0, 0.0, 51.2]], "symbols": "Cu Se Cu Se B Se B Se Cu Se Cu Se B Se B Se Cu Se Cu Se B Se B Se Cu Se Cu Se B Se B Se Cu Se Cu Se B Se B Se Cu Se Cu Se B Se B Se Cu Se Cu Se B Se B Se Cu Se Cu Se B Se B Se Ca O O Ca Ca Si Si O O O O O O Ca Ca O O Ca Ca Si Si O O O O O O Ca Ca O O Ca Ca Si Si O O O O O O Ca Ca O O Ca Ca Si Si O O O O O O Ca Ca O O Ca Ca Si Si O O O O O O Ca Ca O O Ca Ca Si Si O O O O O O Ca", "substrate_atoms": 64, "positions_from_the_learned_potential_A": [[0.08, 1.52, 6.91], [1.96, 2.66, 6.64], [0.25, 3.92, 7.69], [3.88, 0.51, 8.24], [2.58, 2.16, 8.54], [3.71, 3.82, 9.17], [0.0, 0.02, 9.74], [1.3, 1.6, 10.11], [5.27, 3.41, 10.9], [1.56, 5.09, 11.47], [2.64, 1.29, 12.05], [3.96, 3.09, 12.84], [2.64, 4.67, 13.2], [1.08, 0.86, 13.78], [5.27, 2.55, 14.36], [1.32, 4.12, 14.72], [2.64, 0.44, 15.52], [4.2, 2.13, 16.09], [2.64, 3.82, 16.67], [1.32, 0.13, 17.46], [5.27, 1.7, 17.83], [1.08, 3.39, 18.41], [5.27, 5.09, 19.0], [3.96, 1.17, 19.35], [2.65, 2.98, 20.15], [4.18, 4.7, 20.72], [0.02, 0.88, 21.33], [1.29, 2.75, 22.08], [0.01, 4.34, 22.47], [3.53, 0.51, 22.89], [2.55, 2.39, 23.7], [4.0, 3.79, 23.99], [2.72, 7.02, 6.91], [4.6, 8.15, 6.64], [2.89, 9.42, 7.69], [1.24, 6.01, 8.24], [5.21, 7.65, 8.54], [1.07, 9.32, 9.17], [2.64, 5.52, 9.74], [3.94, 7.09, 10.11], [2.63, 8.91, 10.9], [4.2, 10.58, 11.47], [5.27, 6.78, 12.05], [1.32, 8.59, 12.84], [5.27, 10.16, 13.2], [3.71, 6.36, 13.78], [2.64, 8.05, 14.36], [3.96, 9.62, 14.72], [5.27, 5.93, 15.52], [1.56, 7.62, 16.09], [5.27, 9.31, 16.67], [3.96, 5.62, 17.46], [2.64, 7.2, 17.83], [3.71, 8.89, 18.41], [2.63, 10.58, 18.98], [1.34, 6.64, 19.36], [0.0, 8.42, 20.12], [1.53, 10.14, 20.65], [2.59, 6.37, 21.38], [4.02, 8.14, 22.08], [2.68, 9.69, 22.33], [1.13, 5.9, 23.16], [0.09, 7.64, 23.71], [1.47, 9.21, 23.85], [2.66, 6.47, 44.56], [2.93, 8.83, 44.09], [3.92, 4.47, 44.53], [2.58, 2.81, 43.21], [5.01, 8.5, 42.81], [4.76, 4.94, 43.22], [2.64, 10.17, 43.13], [3.27, 0.67, 43.44], [4.13, 6.44, 42.96], [1.13, 5.05, 43.32], [1.05, 10.29, 42.91], [4.16, 4.04, 41.97], [3.51, 9.76, 41.74], [4.98, 0.6, 41.72], [2.47, 5.83, 41.43], [0.96, 7.65, 41.11], [1.44, 2.36, 41.19], [2.43, 9.1, 39.84], [5.04, 3.51, 39.82], [0.21, 6.97, 39.82], [2.03, 1.54, 39.88], [1.28, 0.08, 39.91], [0.9, 5.46, 39.8], [3.85, 6.9, 39.85], [3.67, 1.5, 39.87], [1.36, 2.26, 38.54], [0.87, 7.75, 38.54], [2.43, 5.95, 38.18], [5.07, 0.46, 38.19], [3.5, 9.66, 37.83], [4.0, 4.16, 37.83], [2.39, 2.86, 36.51], [5.12, 8.36, 36.51], [4.68, 4.89, 36.51], [2.82, 10.38, 36.51], [3.53, 0.89, 36.51], [3.98, 6.39, 36.51], [1.05, 4.94, 36.51], [1.18, 10.44, 36.52], [4.0, 4.16, 35.2], [3.5, 9.66, 35.2], [5.07, 0.46, 34.84], [2.43, 5.96, 34.84], [0.87, 7.75, 34.49], [1.37, 2.25, 34.49], [2.48, 9.05, 33.17], [5.03, 3.55, 33.17], [0.18, 7.02, 33.17], [2.05, 1.53, 33.17], [1.34, 0.03, 33.17], [0.89, 5.52, 33.17], [3.82, 6.96, 33.17], [3.69, 1.47, 33.17], [1.36, 2.26, 31.86], [0.87, 7.75, 31.86], [2.43, 5.95, 31.5], [5.07, 0.46, 31.5], [3.5, 9.66, 31.14], [4.0, 4.16, 31.14], [2.43, 2.86, 29.9], [5.08, 8.31, 29.8], [4.66, 4.89, 29.84], [2.87, 10.42, 29.84], [3.59, 0.92, 29.8], [3.95, 6.37, 29.81], [1.02, 4.93, 29.83], [1.24, 10.48, 29.81], [4.0, 4.09, 28.56], [3.56, 9.7, 28.53], [5.2, 0.35, 28.14], [2.28, 5.76, 28.04], [0.72, 8.0, 27.53], [1.65, 2.46, 27.61], [2.52, 8.98, 26.64], [5.12, 3.6, 26.68], [5.1, 7.04, 26.53], [2.39, 1.55, 26.49], [1.59, 0.14, 26.5], [0.58, 5.62, 26.54], [3.58, 7.06, 26.99], [4.01, 1.43, 26.49], [1.93, 2.2, 24.98], [4.88, 7.66, 25.0], [0.23, 0.68, 24.69]], "relaxed_positions_A": [[0.08, 1.52, 6.91], [1.96, 2.66, 6.64], [0.25, 3.92, 7.69], [3.88, 0.51, 8.24], [2.58, 2.16, 8.54], [3.71, 3.82, 9.17], [0.0, 0.02, 9.74], [1.3, 1.6, 10.11], [5.27, 3.41, 10.9], [1.56, 5.09, 11.47], [2.64, 1.29, 12.05], [3.96, 3.09, 12.84], [2.64, 4.67, 13.2], [1.08, 0.86, 13.78], [5.27, 2.55, 14.36], [1.32, 4.12, 14.72], [2.64, 0.44, 15.52], [4.2, 2.13, 16.09], [2.64, 3.82, 16.67], [1.32, 0.13, 17.46], [5.27, 1.7, 17.83], [1.08, 3.39, 18.41], [5.27, 5.09, 18.99], [3.95, 1.16, 19.36], [2.64, 2.98, 20.15], [4.17, 4.7, 20.72], [-0.02, 0.86, 21.36], [1.28, 2.73, 22.11], [0.01, 4.34, 22.45], [3.49, 0.48, 22.97], [2.54, 2.43, 23.72], [4.0, 3.82, 23.99], [2.72, 7.02, 6.91], [4.6, 8.15, 6.64], [2.89, 9.42, 7.69], [1.24, 6.01, 8.24], [5.21, 7.65, 8.54], [1.07, 9.32, 9.17], [2.64, 5.52, 9.74], [3.94, 7.09, 10.11], [2.63, 8.91, 10.9], [4.2, 10.58, 11.47], [5.27, 6.78, 12.05], [1.32, 8.59, 12.84], [5.27, 10.16, 13.2], [3.71, 6.36, 13.78], [2.64, 8.05, 14.36], [3.96, 9.62, 14.72], [5.27, 5.93, 15.52], [1.56, 7.62, 16.09], [5.27, 9.31, 16.67], [3.96, 5.62, 17.46], [2.64, 7.2, 17.83], [3.71, 8.89, 18.41], [2.63, 10.58, 18.98], [1.33, 6.64, 19.36], [0.01, 8.43, 20.11], [1.53, 10.15, 20.67], [2.58, 6.35, 21.37], [4.0, 8.13, 22.06], [2.66, 9.66, 22.33], [1.12, 5.9, 23.17], [0.03, 7.62, 23.69], [1.43, 9.16, 23.85], [2.7, 6.44, 44.53], [2.97, 8.8, 44.06], [3.96, 4.44, 44.5], [2.62, 2.79, 43.18], [5.05, 8.47, 42.78], [4.8, 4.91, 43.19], [2.68, 10.14, 43.1], [3.31, 0.64, 43.41], [4.17, 6.41, 42.93], [1.17, 5.02, 43.29], [1.09, 10.26, 42.88], [4.2, 4.01, 41.94], [3.55, 9.73, 41.71], [5.02, 0.57, 41.69], [2.51, 5.8, 41.4], [1.0, 7.62, 41.08], [1.48, 2.33, 41.16], [2.47, 9.08, 39.81], [5.08, 3.48, 39.79], [0.25, 6.94, 39.79], [2.08, 1.52, 39.85], [1.32, 0.05, 39.88], [0.94, 5.43, 39.77], [3.89, 6.87, 39.82], [3.71, 1.47, 39.84], [1.4, 2.23, 38.51], [0.91, 7.72, 38.51], [2.48, 5.93, 38.15], [5.11, 0.43, 38.15], [3.54, 9.63, 37.8], [4.04, 4.13, 37.8], [2.43, 2.83, 36.48], [5.16, 8.33, 36.48], [4.73, 4.86, 36.48], [2.86, 10.36, 36.48], [3.57, 0.86, 36.48], [4.02, 6.36, 36.48], [1.09, 4.91, 36.48], [1.22, 10.42, 36.48], [4.04, 4.13, 35.17], [3.54, 9.63, 35.17], [5.11, 0.43, 34.81], [2.48, 5.93, 34.81], [0.91, 7.72, 34.46], [1.41, 2.23, 34.46], [2.52, 9.02, 33.14], [5.07, 3.53, 33.14], [0.22, 6.99, 33.14], [2.09, 1.5, 33.14], [1.38, 0.0, 33.14], [0.93, 5.5, 33.14], [3.86, 6.93, 33.14], [3.73, 1.44, 33.14], [1.4, 2.23, 31.83], [0.91, 7.72, 31.83], [2.48, 5.93, 31.47], [5.11, 0.43, 31.47], [3.54, 9.63, 31.11], [4.04, 4.13, 31.11], [2.48, 2.84, 29.86], [5.1, 8.29, 29.73], [4.71, 4.87, 29.81], [2.91, 10.41, 29.81], [3.64, 0.9, 29.79], [3.99, 6.35, 29.81], [1.07, 4.91, 29.81], [1.27, 10.48, 29.79], [4.05, 4.07, 28.53], [3.59, 9.7, 28.5], [5.25, 0.32, 28.09], [2.34, 5.7, 27.99], [0.75, 8.06, 27.46], [1.69, 2.44, 27.62], [2.59, 8.97, 26.57], [5.18, 3.58, 26.64], [5.12, 7.05, 26.52], [2.43, 1.55, 26.48], [1.63, 0.14, 26.46], [0.59, 5.63, 26.55], [3.62, 7.08, 27.07], [4.05, 1.44, 26.47], [1.93, 2.26, 25.01], [4.8, 7.62, 24.98], [0.3, 0.69, 24.62]], "largest_force_eV_per_A": 0.078}, "notes_on_the_results": {"warnings": ["Ca₂SiO₄'s bare levels, and so the dipole, are those of its partly filled plane, and may be far from a real surface's. So may the line-up, where the crystals hardly bond.", "The joined cell has rearranged, moving an atom of O in Ca₂SiO₄ by 1.4 Å, and another search could end elsewhere."]}, "run_times": ["structure search with the learned potential PET-MAD and D3 (148 atoms): 469 s on 16 vCPUs (AMD EPYC).", "r²SCAN+rVV10 potentials and edges of a bulk crystal in our DFT code, 2 runs (8 to 28 atoms): 9 to 15 s each on 16 vCPUs (AMD EPYC).", "HSE06 band edges of a bulk crystal in our DFT code (8 atoms): 15 s on 16 vCPUs (AMD EPYC).", "HSE06 band edges of a bulk crystal in our DFT code (28 atoms): 21 s on 60 vCPUs (AMD EPYC).", "r²SCAN+rVV10 relaxation of a slab in our DFT code, 5 runs (64 to 148 atoms): 73 to 676 s each on 16 vCPUs (AMD EPYC).", "r²SCAN+rVV10 single point of a slab in our DFT code, 5 runs (64 to 148 atoms): 29 to 275 s each on 16 vCPUs (AMD EPYC, Intel Xeon)."]}